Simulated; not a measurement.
{"property": "ideal tensile strength", "host": "BaTiO3", "host_structure": "tetragonal perovskite", "load": "tension along [1 1 0]", "series": ["Ideal strengths of tetragonal perovskite BaTiO3", "The ideal strength of tetragonal perovskite crystals in tension along [1 1 0]"], "definition": "The crystal is stretched along [1 1 0], which is z, with its atoms and the other five stresses relaxed. The x axis is along [0 0 1]. The ideal strength is the first peak of the true stress against the engineering strain, along a path that keeps the cell's periodicity and the symmetry that the load leaves. It is an upper bound for a crystal with no defects, and real ones usually fail far below it.", "method": "r²SCAN, PBEsol and RPBE each relaxed the crystal and followed its own path, in VASP 6.6.1 (a patched build), in a cell of 5 atoms with 256 k-points and Gaussian smearing of 0.07 eV. All values are from plane waves to 600 eV and the PAW datasets Ba_sv_GW, Ti_sv_GW and O_GW_new. Stresses were corrected for the basis's Pulay stress. An optimiser of ours relaxed whatever the load's symmetry leaves free, until what was left should change the stress by about 1% or 0.02 GPa, though a point, even the peak, can be some 6% high where the crystal is about to give way. The highest point was then nudged, within that symmetry, and relaxed again more tightly. A fall of under 2% or 0.03 GPa isn't counted as a peak. The peak is the highest calculated point, so its strain can be off by half a step, and its stress can be about 2% low. HSE06 is a single point at r²SCAN's peak, on 54 k-points. Its stress is the slope of its energy along that path, with r²SCAN's change to the finer mesh added, so it only estimates its own peak. The runs had no spin, and at the highest stress a start from parallel moments found no lower state. Gaps are those on the k-mesh. There is no spin–orbit coupling, zero-point motion or temperature.", "known_errors": "On the cases calculated so far, the main method missed its check against published measurements, most of them taken from abstracts or at second hand: the limit in tension should be at least the strength of the best whiskers, nanowires and sheets, and was 2.4 times that at the median of 31 axes. But it was over 10% below in 5, mostly fcc metals along [1 1 0], whose measurements are themselves doubtful. Over all, the order was right in 84% of the pairs whose measurements differ by over 30%. In a sample of cases, a finer k-mesh with less smearing moved most peaks by under 1%, but several metals' by up to 7%. Where a curve pauses, the mesh can also decide whether that pause counts as the first peak, and so change the value severalfold. Single points in a second code, our DFT code, on the same structures gave most peak stresses within 2%, and all over 1 GPa within 6%. Where PBEsol's peak was estimated in the same way as HSE06's, as a test, it missed that functional's own by 1% at the median, but by over 10% in a few cases.", "doubts": ["Some of these results are doubtful; see the notes after them."], "peak_stress_GPa": {"r2SCAN": 51.5, "PBEsol": 49.9, "RPBE": 41.7, "HSE06": 54.8}, "agreement": "The methods span 13.1 GPa, or 26% of their mean size.", "strain_at_the_peak_percent": {"r2SCAN": 42.5, "PBEsol": 42.5, "RPBE": 42.5}, "how_the_path_ends": {"r2SCAN, PBEsol and RPBE": "The stress passes through a smooth peak."}, "earlier_instability": "Whether a distortion that the path forbids sets in earlier wasn't tested.", "unstrained_crystal": {"space_group": "P4mm (99)", "conventional_cell_to_which_the_indices_refer": {"r2SCAN": {"a_ang": 3.971, "c_ang": 4.118}, "PBEsol": {"a_ang": 3.956, "c_ang": 4.046}, "RPBE": {"a_ang": 3.987, "c_ang": 4.439}}, "structure_r2SCAN": {"cell_ang": [[0.0, 2.808, 2.808], [0.0, -2.808, 2.808], [4.118, 0.0, 0.0]], "atoms_ang": ["Ba 0.001 0.000 0.000", "Ti 1.984 0.000 2.808", "O 0.166 0.000 2.808", "O 2.153 1.404 1.404", "O 2.153 -1.404 1.404"]}}, "path_r2SCAN": {"columns": ["strain_percent", "stress_GPa", "energy_meV_per_atom", "volume_change_percent", "strain_along_x_percent", "strain_along_y_percent", "the_Ba–O_bond_that_stretches_most_ang", "gap_eV"], "rows": ["0.0 | 0.0 | 0.0 | 0.0 | 0.0 | 0.0 | 2.813 | 2.22", "1.0 | 2.67 | 1.1 | 0.3 | -0.7 | 0.0 | 2.84 | 2.2", "2.5 | 6.55 | 6.7 | 0.8 | -1.5 | -0.1 | 2.882 | 2.17", "5.0 | 12.5 | 25.7 | 1.8 | -2.9 | -0.2 | 2.951 | 2.09", "7.5 | 18.1 | 55.7 | 3.1 | -3.8 | -0.3 | 3.02 | 1.98", "10.0 | 23.0 | 95.4 | 4.5 | -4.8 | -0.2 | 3.09 | 1.82", "12.5 | 27.5 | 143.9 | 6.0 | -5.6 | -0.2 | 3.16 | 1.62", "15.0 | 31.4 | 200.0 | 7.5 | -6.4 | -0.1 | 3.23 | 1.42", "17.5 | 35.0 | 262.8 | 9.4 | -6.9 | 0.0 | 3.3 | 1.23", "20.0 | 38.1 | 331.7 | 11.2 | -7.4 | 0.1 | 3.37 | 1.05", "22.5 | 40.9 | 405.8 | 13.3 | -7.8 | 0.2 | 3.44 | 0.88", "25.0 | 43.2 | 484.6 | 15.3 | -8.2 | 0.4 | 3.51 | 0.72", "27.5 | 45.3 | 567.5 | 17.6 | -8.3 | 0.6 | 3.581 | 0.56", "30.0 | 47.0 | 654.1 | 19.9 | -8.5 | 0.8 | 3.651 | 0.42", "32.5 | 48.5 | 743.6 | 22.2 | -8.7 | 1.1 | 3.721 | 0.27", "35.0 | 49.6 | 835.3 | 24.6 | -8.9 | 1.3 | 3.791 | 0.12", "37.5 | 50.5 | 928.8 | 27.0 | -9.0 | 1.5 | 3.861 | 0.0", "40.0 | 51.2 | 1024.0 | 29.1 | -9.3 | 1.7 | 3.932 | 0.05", "42.5 | 51.5 | 1120.2 | 31.7 | -9.3 | 1.9 | 4.002 | 0.04", "45.0 | 51.5 | 1216.8 | 34.1 | -9.3 | 2.0 | 4.072 | 0.0", "47.5 | 51.2 | 1313.2 | 36.6 | -9.3 | 2.0 | 4.142 | 0.0", "50.0 | 50.9 | 1409.0 | 38.8 | -9.2 | 1.9 | 4.212 | 0.0", "52.5 | 50.2 | 1503.9 | 41.0 | -9.1 | 1.8 | 4.283 | 0.0"]}, "path_PBEsol_strain_percent_and_stress_GPa": "0.0 0.01; 1.0 2.69; 2.5 6.55; 5.0 12.5; 7.5 17.9; 10.0 22.8; 12.5 27.1; 15.0 31.1; 17.5 34.6; 20.0 37.7; 22.5 40.3; 25.0 42.7; 27.5 44.6; 30.0 46.3; 32.5 47.6; 35.0 48.7; 37.5 49.4; 40.0 49.8; 42.5 49.9; 45.0 49.8; 47.5 49.6; 50.0 48.9; 52.5 48.2", "path_RPBE_strain_percent_and_stress_GPa": "0.0 0.0; 1.0 1.74; 2.5 4.53; 5.0 9.17; 7.5 13.5; 10.0 17.5; 12.5 21.2; 15.0 24.6; 17.5 27.6; 20.0 30.2; 22.5 32.5; 25.0 34.6; 27.5 36.3; 30.0 37.8; 32.5 39.1; 35.0 40.1; 37.5 40.8; 40.0 41.4; 42.5 41.7; 45.0 41.6; 47.5 41.4; 50.0 41.2; 52.5 40.8", "at_the_highest_stress_r2SCAN": {"space_group": "Cmm2 (35)", "stresses_xx_yy_zz_yz_xz_xy_GPa_tension_positive": [-0.15, 0.0, 51.5, 0.0, 0.0, 0.0], "bonds_in_the_cell_with_their_lengths_unstrained_and_here_ang": ["2 Ba–O: 2.81 to 4.00", "4 Ti–O: 1.99 to 2.46", "4 Ba–O: 2.79 to 3.09", "1 Ti–O: 1.82 to 1.87", "2 Ba–O: 2.81 to 2.86"], "new_neighbours_ang": ["1 Ti–O: 1.87"], "structure": {"cell_ang": [[0.0, 2.861, 4.002], [0.0, -2.861, 4.002], [3.736, 0.0, 0.0]], "atoms_ang": ["Ba 0.056 0.000 0.000", "Ti 1.919 0.000 4.002", "O 0.051 0.000 4.002", "O 1.916 1.431 2.001", "O 1.916 -1.431 2.001"]}}, "gaps_there_on_HSE06's_mesh_eV": {"HSE06": 0.31, "r2SCAN": 0.06}, "notes_on_the_results": {"doubts": ["In r²SCAN this structure is unstable, or nearly so, even with no load: its lowest phonon is 3.83i THz at Γ, and its stiffness's least eigenvalue 73 GPa. So the values are those of a crystal that may distort only as far as its cell and symmetry allow.", "The peak is far out, so a distortion that the path forbids may well set in much earlier."]}, "run_times": ["r²SCAN relaxation of the crystal, in VASP (5 atoms): 278 s on 16 vCPUs (AMD EPYC).", "r²SCAN relaxations along the path, in VASP, 2 runs (5 atoms): 125 to 1,235 s each on 16 vCPUs (AMD EPYC).", "r²SCAN single point at the peak, and a trial of moments, in VASP (5 atoms): 162 s on 16 vCPUs (AMD EPYC).", "HSE06 single point at the peak, in VASP (5 atoms): 415 s on 32 vCPUs (AMD EPYC).", "r²SCAN single point at the peak, in VASP (5 atoms): 32 s on 16 vCPUs (AMD EPYC).", "r²SCAN phonons and stiffness of the unstrained crystal, in VASP (20 atoms): 760 s on 32 vCPUs (Intel Xeon).", "PBEsol relaxation of the crystal, in VASP (5 atoms): 70 s on 16 vCPUs (AMD EPYC).", "PBEsol relaxations along the path, in VASP (5 atoms): 475 s on 16 vCPUs (AMD EPYC).", "RPBE relaxation of the crystal, in VASP (5 atoms): 125 s on 16 vCPUs (Intel Xeon).", "RPBE relaxations along the path, in VASP (5 atoms): 586 s on 16 vCPUs (Intel Xeon)."]}